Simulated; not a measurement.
{"formula": "Ag2HgSiS4", "space_group": "Pmn2_1", "property": "Seebeck coefficient against doping and temperature", "of": {"carriers": "electrons"}, "method": {"name": "Boltzmann equation at a constant relaxation time, on HSE06's bands with spin–orbit coupling, as our own script fitted them to its levels and r²SCAN's", "program": "The DFT code and BoltzTraP2 26.3.1", "known_error": "In our tests on 16 doped crystals with gaps under 1 eV in r²SCAN, it missed 66 measured coefficients by 20 μV/K in the median, and nine in ten by under 70."}, "notes": ["BoltzTraP2 interpolated the bands from 99 k-points that symmetry leaves distinct, and misses further points near the edges by about 1 meV.", "Each mass is that of one parabolic band with as many electrons and the same conductivity or Seebeck coefficient.", "The values without an axis are for grains of all orientations side by side.", "While one sign of carrier conducts, the coefficient depends on how the relaxation time changes with energy, and not on its length. The second set of values has scattering in proportion to the density of states, which in doped crystals missed measurements by more, nearly always falling short, and sometimes had the wrong sign.", "The highest power factor is sought among the dopings of 10¹⁷ to 10²¹ per cm³ that give the coefficient the carriers' own sign, and leave the Fermi level within 0.5 eV of the gap.", "Doping only moves the Fermi level in the static crystal's bands, which is crude at 10²¹ per cm³. Phonon drag and polarons are left out, and whether the crystal can be so doped or so heated isn't calculated.", "The remaining notes are on the crystal's structure and ground state.", "r²SCAN puts Cu's and Ag's filled d levels too high, so such a compound's gap is typically 0.6 to 1.1 eV too narrow, and can close."], "caution": "Some of these results are doubtful; see the notes after them.", "structure": {"cell": {"a": 7.665, "b": 7.04, "c": 6.636}, "sites": [["Ag", "4b", 0.2412, 0.1707, 0], ["Hg", "2a", 0, 0.3673, 0.4858], ["Si", "2a", 0, 0.6756, 0.9825], ["S", "2a", 0, 0.3913, 0.8726], ["S", "2a", 0, 0.6852, 0.3037], ["S", "4b", 0.2252, 0.827, 0.8778]], "relaxed_in": "r²SCAN", "starting_structure": "a guess, made by putting other elements into another crystal's structure, and relaxing or resizing it with learned potentials"}, "values": {"net_doping_per_cm3": [1e+18, 1e+19, 1e+20, 1e+21], "seebeck_coefficient_microvolt_per_K": {"300 K": [-302, -128, -35, null], "600 K": [-394, -205, -69, null], "900 K": [-451, -258, -102, null]}, "seebeck_coefficient_with_scattering_by_density_of_states_microvolt_per_K": {"300 K": [-250, -88, -12, null], "600 K": [-338, -153, -27, null], "900 K": [-389, -198, -46, null]}, "seebeck_coefficient_by_axis_microvolt_per_K": {"a": {"300 K": [-304, -130, -38, null], "600 K": [-397, -209, -75, null], "900 K": [-457, -265, -112, null]}, "b": {"300 K": [-301, -126, -33, null], "600 K": [-391, -202, -65, null], "900 K": [-446, -253, -94, null]}, "c": {"300 K": [-301, -127, -33, null], "600 K": [-392, -203, -66, null], "900 K": [-447, -254, -95, null]}}, "conductivity_over_relaxation_time_1e18_per_ohm_m_s": {"300 K": [0.12, 1.2, 9.1, null], "600 K": [0.11, 1.1, 8.9, null], "900 K": [0.1, 1.0, 8.4, null]}, "conductivity_over_relaxation_time_by_axis_1e18_per_ohm_m_s": {"a": {"300 K": [0.14, 1.3, 11, null], "600 K": [0.13, 1.3, 11, null], "900 K": [0.12, 1.2, 11, null]}, "b": {"300 K": [0.1, 0.98, 7.3, null], "600 K": [0.094, 0.91, 7.0, null], "900 K": [0.085, 0.83, 6.6, null]}, "c": {"300 K": [0.12, 1.2, 8.8, null], "600 K": [0.11, 1.1, 8.5, null], "900 K": [0.1, 1.0, 8.0, null]}}, "undoped_seebeck_coefficient_microvolt_per_K": {"900 K": -634}, "undoped_seebeck_coefficient_with_scattering_by_density_of_states_microvolt_per_K": {"900 K": -924}, "undoped_seebeck_coefficient_by_axis_microvolt_per_K": {"a": {"900 K": -476}, "b": {"900 K": -720}, "c": {"900 K": -784}}, "undoped_conductivity_over_relaxation_time_1e18_per_ohm_m_s": {"900 K": 0.00017}, "undoped_conductivity_over_relaxation_time_by_axis_1e18_per_ohm_m_s": {"a": {"900 K": 0.00022}, "b": {"900 K": 0.00013}, "c": {"900 K": 0.00015}}, "undoped_carriers_of_each_sign_per_cm3": {"900 K": 1300000000000000.0}, "fermi_level_above_the_conduction_band_bottom_eV": {"300 K": [-0.02, 0.07, 0.3, null], "600 K": [-0.1, 0.03, 0.29, null], "900 K": [-0.21, -0.02, 0.27, null]}, "conductivity_mass_in_electron_masses": {"300 K": [0.23, 0.24, 0.31, null], "600 K": [0.25, 0.26, 0.32, null], "900 K": [0.27, 0.28, 0.33, null]}, "seebeck_mass_in_electron_masses": {"300 K": [0.22, 0.23, 0.25, null], "600 K": [0.23, 0.23, 0.26, null], "900 K": [0.24, 0.24, 0.26, null]}, "highest_power_factor_over_relaxation_time_1e10_W_per_m_K2_s": {"300 K": 1.9, "600 K": 5.1, "900 K": 9.2}, "doping_at_that_power_factor_per_cm3": {"300 K": 9e+18, "600 K": 3e+19, "900 K": 5e+19}, "seebeck_coefficient_at_that_power_factor_microvolt_per_K": {"300 K": -132, "600 K": -138, "900 K": -138}, "gap_of_these_bands_eV": 1.65}, "ground_state": {"method": "r²SCAN", "program": "dft", "energy_above_hull_meV_per_atom": 0, "magnetic_order": "none"}, "notes_on_the_results": {"notes": ["The bands are r²SCAN's, corrected by a fit to HSE06's own levels at 38 k-points. Near the edges the fit misses a point that is left out of it by about 1 meV, on average.", "The bands have a gap of 1.65 eV, against a gap of 0.93 eV in r²SCAN with spin–orbit coupling.", "Within 0.3 eV of their bottom, the conduction bands have minima at Γ (one valley).", "The undoped values hang on the gap, and the coefficient above all on the assumption that electrons and holes have the same relaxation time. At 900 K they hold only for a perfect crystal, since a real one's defects can outnumber so few carriers. At 900 K the coefficient can be tens of μV/K off, since the sums count no state over 18 kT from the Fermi level. At 300 and 600 K the gap is too wide for the sums to give them.", "A null Seebeck coefficient at one doping is where the Fermi level would lie over 0.5 eV beyond the gap, which wasn't calculated."]}, "run_times": {"this_property": ["r²SCAN+SOC single point with band energies, 4 runs (16 atoms, 54 k-points): from 29 s (bands at 8 k-points) to 71 s (bands at 59 k-points) on 16 vCPUs (Intel Xeon), summing to 3.7 min.", "Gaussian-process model of a hybrid's correction to the bands, 3 runs: 1 s each on 4 vCPUs (AMD EPYC), summing to 3 s.", "HSE06+SOC single point with band energies, 5 runs (16 atoms, 3×3×3 k-mesh, bands at 6 k-points, light settings): 3.0 to 4.9 min each on 32 vCPUs (Intel Xeon), summing to 20 min.", "BoltzTraP2, band interpolation and Boltzmann transport (16 atoms, 16 bands, 99 irreducible k-points): 3 s on 4 vCPUs (AMD EPYC).", "BoltzTraP2, band interpolation and search for valleys (16 atoms, 16 bands, 99 irreducible k-points): 2 s on 4 vCPUs (AMD EPYC).", "Together these used 11 vCPU-hours."]}}